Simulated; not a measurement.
{"series": "Adsorption of the hydrogen halides on β-Si₃N₄(0001) with 6.0 OH and 6.0 NH per nm²", "what_changes": "the halogen", "about": "These values are gathered from the members' own records, and the series may have further members that aren't given here. A pair of members is compared in the methods that have both. The methods disagree on it if two put it in opposite orders, each by more than any stated margin, and it's otherwise too close to tell if one is within that margin. Signs are counted likewise. A percentage is null where the mean size is within the margin. Agreement between methods doesn't show that they're right.", "quantities": [{"quantity": "adsorption energy, in eV", "methods_and_checks": ["Plane-wave PAW DFT, with one adsorbate in a periodic slab's cell. A learned potential proposed the poses, r²SCAN+rVV10 relaxed the best, and the other functionals took its lowest structure, which they relaxed again on metals and left as it was elsewhere, so another form may be lower in them. Each value is for the lowest structure found in which the adsorbate stays whole, counted from the clean slab and the free adsorbate, and is negative for binding. A member that reacted in every start, or in effect in its lowest structure, is missing. Reactions weren't searched for and no barrier was calculated, so a member with no remark on a lower product may be only metastable too. Members can also differ in their cell, as each one's coverage shows, and unlike surfaces in their slab's thickness and in how fully they're ended."], "members": [{"member": "HF", "note": "0.7 per nm²; hydrogen-bonded; counted from a metastable form of the clean slab; its class is unchecked against measurements", "r²SCAN+rVV10": -0.58, "rev-vdW-DF2": -0.52, "RPBE-D3": -0.44, "HSE06-D3": -0.52, "ωB97M-V": -0.5}, {"member": "HCl", "note": "0.7 per nm²; hydrogen-bonded; counted from a metastable form of the clean slab; its class is unchecked against measurements", "r²SCAN+rVV10": -0.36, "rev-vdW-DF2": -0.33, "RPBE-D3": -0.29, "HSE06-D3": -0.36, "ωB97M-V": -0.28}, {"member": "HBr", "note": "0.7 per nm²; hydrogen-bonded; counted from a metastable form of the clean slab; its class is unchecked against measurements", "r²SCAN+rVV10": -0.33, "rev-vdW-DF2": -0.29, "RPBE-D3": -0.26, "HSE06-D3": -0.35, "ωB97M-V": -0.24}], "agreement": {"margin": 0.05, "all methods": {"on_each_member's_sign": {"agree": 3, "disagree": 0}, "on_each_pair's_order": {"agree": 2, "disagree": 0, "too_close_to_tell": 1}}, "rev-vdW-DF2 against r²SCAN+rVV10": {"on_each_member's_sign": {"agree": 3, "disagree": 0}, "on_each_pair's_order": {"agree": 2, "disagree": 0, "too_close_to_tell": 1}, "mean_difference": 0.0433, "mean_absolute_difference_as_percent_of_the_mean_size": 10.2, "mean_absolute_difference_in_changes_between_members_as_percent_of_their_mean_size": 12.0}, "RPBE-D3 against r²SCAN+rVV10": {"on_each_member's_sign": {"agree": 3, "disagree": 0}, "on_each_pair's_order": {"agree": 2, "disagree": 0, "too_close_to_tell": 1}, "mean_difference": 0.0933, "mean_absolute_difference_as_percent_of_the_mean_size": 22.0, "mean_absolute_difference_in_changes_between_members_as_percent_of_their_mean_size": 28.0}, "HSE06-D3 against r²SCAN+rVV10": {"on_each_member's_sign": {"agree": 3, "disagree": 0}, "on_each_pair's_order": {"agree": 2, "disagree": 0, "too_close_to_tell": 1}, "mean_difference": 0.0133, "mean_absolute_difference_as_percent_of_the_mean_size": 6.3, "mean_absolute_difference_in_changes_between_members_as_percent_of_their_mean_size": 32.0}, "ωB97M-V against r²SCAN+rVV10": {"on_each_member's_sign": {"agree": 3, "disagree": 0}, "on_each_pair's_order": {"agree": 2, "disagree": 0, "too_close_to_tell": 1}, "mean_difference": 0.0833, "mean_absolute_difference_as_percent_of_the_mean_size": 19.7, "mean_absolute_difference_in_changes_between_members_as_percent_of_their_mean_size": 4.0}}}]}